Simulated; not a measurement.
{"reaction": "Nb(N(CH3)2)5 + CH3 → Nb(CH3NCH2)(N(CH3)2)4 + CH4", "what": "Abstraction in the gas: CH3 takes H from C.", "about": "One reaction of two uncharged molecules in the gas. The first is a precursor for atomic layer or chemical vapour deposition, a fragment of one or the product of its earlier exchanges, and the other a co-reactant, etchant, by-product or radical that it may meet. Such reactions run where doses overlap, and are only analogues of those on a surface. The reaction was listed by rule, so the same pair may react faster in another way, and its molecules may never have been made. Each is taken as a monomer, though some, such as BH3 and many of Al's, dimerise. Formulas show which atoms are joined, and no multiple bonds.", "method": {"program": "PySCF 2.15.1, in Gaussian basis sets with density fitting. Elements beyond Kr have scalar-relativistic core potentials, and lighter ones no relativity.", "search": "The learned potential OrbMol-v2 searched each molecule's shapes, conformers and spins. It sought the path from random guesses with the bonds half made, and by drawing the free molecules together, and followed each saddle down on both sides. Isomers of one complex are taken to interconvert freely.", "structures": "The lowest few forms of each molecule and the lowest path's saddles were relaxed in ωB97X-D3(BJ), in def2-TZVP with def2-SVP on C and H. So were that path's intermediates, and the reactants' complex and the deepest one where the potential binds them by over 34 kJ/mol, in one whole spin. That functional also gave the harmonic vibrations (by finite differences), the dipoles, the Mayer bond orders and the Hirshfeld charges, whose free atoms are spherical, spin-restricted Hartree–Fock ones.", "energies": "Single points on those structures in def2-TZVPD, with no counterpoise correction. ωB97M-V is the main method, and each molecule has the spin that is lowest in it. Open shells are unrestricted, and so is a singlet saddle, pair's complex or molecule with a partly filled d shell, where ωB97X-D3(BJ) finds that lower. Those states were tested for stability only in that functional, from which the others start. The d⁰ molecules of Cr, Ru and Os were tested too, unless a doubt says otherwise, but are taken as open shells only where all four functionals prefer that by 8 kJ/mol or more, since exact exchange favours it. Other singlet molecules are restricted and untested. r²SCAN has no exact exchange, and usually puts barriers too low. Spin–orbit coupling is left out, but for the levels of free O, OH and halogen atoms, which are from separate first-order PBE0 runs in our DFT code.", "thermal_terms": "Ideal gases at 1 bar, of rigid rotors with unscaled harmonic vibrations, each in one conformer. The entropy of modes under about 100 cm⁻¹ is damped by Grimme's formula. All the methods share these terms.", "rates": "Transition-state theory from the free reactants over each saddle, with Eckart's tunnelling. That is in series with their meeting, as hard spheres 5 Å across, and with the products' parting, by detailed balance with such a meeting (or for a single product, with its falling apart at kT/h). They're forward rates, in the limit of high pressure, with any complex in a steady state. An error of 10 kJ/mol changes one eightfold at 300 °C. The shared entropies' error can be tenfold too, and isn't in the spread."}, "known_errors": ["Against measurements on small molecules, ωB97M-V missed three of our five marks. Its reaction enthalpies are off by 7 kJ/mol on average (8%) in 27 cases with no transition metal, which passed, and by 20 (24%) in 14 with one, which missed. Its 16 rates of abstraction are off threefold on average, which passed. Its 12 other rates are off twentyfold, and their changes between like cases by 106%, which missed. The worst are its only two of transition metals: Ti(NMe2)4 with NH3 is ten million times too slow, for no known reason, and Fe(CO)4 with H2, which changes spin, 20,000 times too fast. Its 20 activation energies are off by 7 kJ/mol (42%), which missed. In that order CCSD(T), which lacks that Ti case, is off by 6%, 16%, elevenfold, eightfold and 21%. Four more cases have no calculated rate. Nearly all the rates are of silanes and germanes, and none is of Mo, W, Ru, Rh or Ir, nor of an exchange between centres, a silylation, an addition to an oxo or a transfer of O.", "In 47 random cases with a rate, most of them small, a separate search from other random starts gave one over ten times higher in 1 (2%), by 300,000 times, and over ten times lower in 2.", "DFT refines only the potential's lowest saddle for a stage, unless that fails. "], "molecules": {"Nb(N(CH3)2)5": {"spin": "singlet", "reacting_bonds": ["C–H 1.10 Å, order 0.96"], "charges_e": ["Nb +0.85", "C -0.08"], "dipole_D": 0.55, "symmetry_number": 2}, "CH3": {"spin": "doublet", "dipole_D": 0.0, "symmetry_number": 6}, "Nb(CH3NCH2)(N(CH3)2)4": {"spin": "doublet", "charges_e": ["Nb +0.71"], "dipole_D": 3.28, "symmetry_number": 1}, "CH4": {"spin": "singlet", "reacting_bonds": ["C–H 1.10 Å, order 1.00"], "dipole_D": 0.0, "symmetry_number": 12}}, "reaction_enthalpy_at_298_K_kJ_mol": {"ωB97M-V": -129.3, "PW6B95-D3(BJ)": -118.8, "PBE0-D3(BJ)": -107.8, "r²SCAN-D4": -83.4, "range": "45.9 kJ/mol, 42% of their mean size", "signs": "agree"}, "of_which_zero_point_kJ_mol": 3.6, "reaction_entropy_at_298_K_J_mol_K": 23.5, "ωB97M-V_reaction_free_energy_at_1_bar_kJ_mol": {"100 °C": -137.2, "200 °C": -138.1, "300 °C": -138.6, "400 °C": -138.9}, "paths": [{"whole_spin": "doublet", "tries": 224, "path": "The lowest found. A lower one may exist.", "stages": [{"saddle_between": "the reactants' complex and the products' complex, by descents on the potential, whose saddle is like this one", "imaginary_mode_cm-1": "1378i", "enthalpy_over_the_free_reactants_at_298_K_kJ_mol": {"ωB97M-V": 30.8, "PW6B95-D3(BJ)": 17.3, "PBE0-D3(BJ)": 13.5, "r²SCAN-D4": 12.4, "range": "18.4 kJ/mol, 99% of their mean size", "signs": "agree"}, "of_which_zero_point_kJ_mol": -2.2, "entropy_at_298_K_J_mol_K": -131.9, "parting": ["C–H 1.26 Å, order 0.62"], "forming": ["C–H 1.49 Å, order 0.41"], "charge_on_the_first_reactants_atoms_e": 0.06, "spin_on_them": 0.43, "structure_Å": "Nb 0.00 0.00 0.00; C -1.12 -2.87 -0.81; H -1.90 -2.61 -0.08; H -0.57 -3.76 -0.43; H -1.61 -3.17 -1.76; N -0.22 -1.75 -1.00; C 0.85 -2.10 -1.92; H 1.53 -1.25 -2.08; H 1.46 -2.95 -1.54; H 0.44 -2.41 -2.90; C 2.93 0.21 0.69; H 3.30 0.33 1.73; H 3.78 -0.18 0.09; H 2.68 1.21 0.31; N 1.79 -0.68 0.60; C 2.08 -2.00 1.13; H 2.96 -2.45 0.63; H 2.31 -1.97 2.21; H 1.22 -2.67 0.99; C -2.93 -0.22 -0.62; H -2.48 -0.43 -1.60; H -3.41 0.93 -0.75; H -3.80 -0.88 -0.45; N -1.97 -0.22 0.43; C -2.58 -0.36 1.74; H -3.09 -1.33 1.85; H -1.81 -0.29 2.53; H -3.33 0.43 1.92; C -0.25 1.05 -2.84; H -1.05 1.77 -3.13; H -0.66 0.04 -2.94; H 0.58 1.16 -3.56; N 0.20 1.29 -1.48; C 0.78 2.62 -1.33; H 1.11 2.79 -0.30; H 1.65 2.75 -2.00; H 0.04 3.41 -1.59; C 0.74 1.06 2.89; H 0.00 0.95 3.71; H 1.36 1.94 3.15; H 1.38 0.17 2.89; N 0.10 1.23 1.61; C -0.84 2.35 1.65; H -1.60 2.23 2.45; H -0.30 3.30 1.85; H -1.37 2.45 0.69; C -3.80 2.36 -0.92; H -4.66 2.35 -1.59; H -4.02 2.70 0.10; H -2.89 2.80 -1.35"}], "lowest_complexes_found": [{"what": "the reactants' complex", "enthalpy_over_the_free_reactants_at_298_K_kJ_mol": {"ωB97M-V": -6.5, "PW6B95-D3(BJ)": -10.5, "PBE0-D3(BJ)": -4.3, "r²SCAN-D4": -4.1, "range": "6.4 kJ/mol, of values near zero", "signs": "agree"}, "entropy_at_298_K_J_mol_K": -113.5, "parting": ["C–H 1.10 Å, order 0.95"], "forming": ["C–H 2.85 Å, order 0.00"], "charge_on_the_first_reactants_atoms_e": -0.03, "spin_on_them": 0.04}]}], "rates": {"°C": [100, 200, 300, 400], "log10_rate_constant_cm3_per_molecule_and_s": {"ωB97M-V": [-17.1, -16.3, -15.8, -15.3], "PW6B95-D3(BJ)": [-15.3, -14.9, -14.5, -14.3], "PBE0-D3(BJ)": [-14.8, -14.5, -14.2, -14.0], "r²SCAN-D4": [-14.7, -14.4, -14.1, -13.9], "range": [2.4, 1.9, 1.7, 1.4]}, "ωB97M-V_log10_chance_per_collision": [-7.9, -7.2, -6.6, -6.2], "ωB97M-V_limited_at_300_°C_by": "a saddle", "ωB97M-V_tunnelling_factor_at_the_highest_saddle": [3.6, 2.2, 1.7, 1.5]}, "run_times": ["search over shapes, conformers and spins, with the learned potential OrbMol-v2, 2 runs (45 to 46 atoms): 304 to 387 s each on 16 vCPUs (AMD EPYC).", "ωB97X-D3(BJ) relaxations and vibrations, and single points in four functionals, in PySCF, 2 runs (45 to 46 atoms): 6,628 to 13,925 s each on 32 vCPUs (AMD EPYC).", "search over shapes, conformers and spins, with the learned potential OrbMol-v2, 2 runs (4 to 5 atoms): 9 to 13 s each on 4 vCPUs (AMD EPYC, Intel Xeon).", "ωB97X-D3(BJ) relaxations and vibrations, and single points in four functionals, in PySCF, 2 runs (4 to 5 atoms): 15 to 17 s each on 4 vCPUs (AMD EPYC).", "search for a reaction's path, with the learned potential OrbMol-v2 (50 atoms): 3,517 s on 16 vCPUs (AMD EPYC).", "ωB97X-D3(BJ) saddle search and vibrations, and single points in four functionals, in PySCF (50 atoms): 26,089 s on 32 vCPUs (Intel Xeon).", "ωB97X-D3(BJ) relaxation of a complex, its vibrations, and single points in four functionals, in PySCF (50 atoms): 23,290 s on 32 vCPUs (AMD EPYC).", "search for a reaction's path, with the learned potential OrbMol-v2 (50 atoms): 2,898 s on 32 vCPUs (AMD EPYC)."]}